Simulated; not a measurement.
{"subject": "Segregation of Si to the Σ13 (510)[001] symmetric tilt boundary of W (bcc)", "series": ["Guests at the Σ13 (510)[001] symmetric tilt boundary of W (bcc), in which the guest changes", "Si at the grain boundaries of W (bcc), in which the boundary changes", "Si at the Σ13 (510)[001] symmetric tilt boundary of bcc metals, in which the host changes"], "method": "Plane-wave PAW r²SCAN, at a cutoff of 330 eV, with no spin–orbit coupling, zero-point energy or entropy. The periodic cell has 126 sites and one guest for every 0.77 nm² of the boundary, 9.4 Å from its images. Its size is fixed, and its second boundary, whose atoms are held, is 13.3 Å away. The learned potential PET-MAD proposed forms at the boundary from 62 starts. r²SCAN relaxed 4 of those forms, mostly the likeliest to be lowest. The perfect crystal, in a cell of 128 sites, was searched likewise. The starts had the guest both on sites and in holes, and an atom that it replaces goes to the perfect crystal. A guest beside a vacancy wasn't tried, and a large one may lie lower there. Relaxations ran to 0.015 eV/Å, looser than the program's default, on 6 k-points with a Gaussian smearing of 0.25 eV. Each energy is a single point on 30 k-points, at a smearing of 0.15 eV, with a search for lower electronic states, extrapolated to no smearing. In those the program solves a few k-points and interpolates to the rest, which isn't its default, and the search's trials take a coarser mesh. The other cells' meshes are about as dense. The other methods are such single points on r²SCAN's lowest structures, scaled to their own volume of W: PBEsol (330 eV, lengths × 0.9952) and RPBE (330 eV, lengths × 1.0091). Neighbours are an element's atoms up to 1.25 times as far as its nearest. A segregation energy is a form's energy less that of the guest's lowest form in the perfect crystal, so a negative one means that the boundary binds it. Whether the guest would dissolve or precipitate isn't tested.", "known_errors": "In our tests on 14 cases in metals, twice the area moved the lowest segregation energy by 0.04 eV on average (6% of the mean size, and at most 0.20 eV), and the change in the work of separation by 0.05 eV on average (5% of the mean size, and at most 0.39 eV). Harder searches on other potentials found a form over 0.05 eV lower, in the bulk or at the boundary, in none of 40 random cases, and on the faces in 1 of 40.", "lab_check": "This sort missed its lab check, of segregation energies in metals. Differences between guests' enthalpies in one metal were off by 0.43 eV, or 139% of their measured size. The median of three of our higher-energy boundaries stood for a polycrystal. Ours is the lowest site's energy at 0 K, while a measurement is made hot, and averages over many sites.", "clean_boundary": {"method": "r²SCAN", "crystal": "bcc", "sigma": 13, "disorientation_deg": 22.62, "energy_J_m2": 2.472, "excess_volume_A": 0.27, "work_of_separation_J_m2": 5.96, "roomiest_hole_radius_A": 2.35, "roomiest_hole_radius_in_the_bulk_A": 1.77, "repeat_in_coincidence_cells": 1, "found_by": "A search of 2,259 trials on interatomic potentials, ranked by the learned PET-MAD, varied the grains' slide, the boundary's number of atoms and its repeat, at the crystal's composition. r²SCAN relaxed the lowest candidates, and this is the lowest of those that ended soundly, or the simplest that ties with it."}, "in_the_perfect_crystal": [{"form": "in place of W", "r²SCAN": {"site_without_the_guest": {"neighbours": "14 W at a mean 2.92 Å", "Voronoi_volume_A3": 15.9}, "guest_to_neighbours_A": {"W": [2.75, 2.75, 2.75, 2.75, 2.75, 2.75, 2.75, 2.75, 3.14, 3.14, 3.14, 3.14, 3.14, 3.14]}, "guest_Voronoi_volume_A3": 15.9, "largest_move_of_the_host_A": 0.03, "guest_Bader_charge_e": -0.4}}], "at_the_boundary": [{"form": "interstitial, on the plane", "such_places_per_nm2": 3.91, "r²SCAN": {"nearest_site_of_the_clean_cell_A": 2.34, "guest_to_neighbours_A": {"W": [2.47, 2.47, 2.47, 2.47, 2.49, 2.49, 2.5, 2.5, 3.03]}, "guest_Voronoi_volume_A3": 12.7, "largest_move_of_the_host_A": 0.15, "guest_Bader_charge_e": -0.75, "segregation_energy_eV": -2.09}}, {"form": "in place of W, 1.3 Å from the plane", "such_places_per_nm2": 7.81, "r²SCAN": {"site_without_the_guest": {"neighbours": "10 W at a mean 2.80 Å", "Voronoi_volume_A3": 16.4}, "guest_to_neighbours_A": {"W": [2.54, 2.56, 2.57, 2.66, 2.66, 2.67, 2.68, 2.81, 3.08]}, "guest_Voronoi_volume_A3": 15.5, "largest_move_of_the_host_A": 0.17, "guest_Bader_charge_e": -0.5, "segregation_energy_eV": -1.52}}, {"form": "in place of W, on the plane (the tightest site)", "such_places_per_nm2": 3.91, "r²SCAN": {"site_without_the_guest": {"neighbours": "13 W at a mean 2.86 Å", "Voronoi_volume_A3": 15.4}, "guest_to_neighbours_A": {"W": [2.64, 2.64, 2.65, 2.65, 2.72, 2.72, 2.73, 2.73, 2.97, 2.97, 3.17, 3.18, 3.18]}, "guest_Voronoi_volume_A3": 15.0, "largest_move_of_the_host_A": 0.08, "guest_Bader_charge_e": -0.41, "segregation_energy_eV": -0.83}}, {"form": "in place of W, on the plane (the roomiest site)", "such_places_per_nm2": 3.91, "r²SCAN": {"site_without_the_guest": {"neighbours": "15 W at a mean 3.12 Å", "Voronoi_volume_A3": 19.6}, "guest_to_neighbours_A": {"W": [2.94, 2.94, 2.94, 2.95, 3.04, 3.05, 3.05, 3.05, 3.12, 3.13, 3.14, 3.14, 3.37, 3.64, 3.64]}, "guest_Voronoi_volume_A3": 19.9, "largest_move_of_the_host_A": 0.05, "guest_Bader_charge_e": -0.35, "segregation_energy_eV": 0.38}}], "lowest_form": {"segregation_energy_eV": {"r²SCAN": -2.09, "PBEsol": -1.79, "RPBE": -1.89}, "agreement": "The methods agree on the sign. In r²SCAN, PBEsol and RPBE the boundary binds the guest. They span 0.30 eV, or 14% of the largest."}, "cohesion": {"method": "The cell is parted at the weakest cut that was found for the clean boundary (others may be as weak) by 13 Å of vacuum, with a dipole correction, and relaxed. The change in the work of separation is the guest's energy on the faces less that in its lowest form at the boundary (Rice and Wang's measure), so a positive one strengthens it and a negative one embrittles it. This is ideal brittle parting, with no plasticity, and it matters only as far as the guest gathers there. r²SCAN relaxed 3 of the potential's forms on the faces.", "lab_check": "This sort passed its lab check, of the sign of a guest's effect on cohesion in metals. Most of those measurements are loose, and the size of the change is unchecked.", "doubts": ["Some of these results are doubtful; see the notes after them."], "with_the_guest_in_its_lowest_form_on_or_just_under_either_face": {"form": "added, 0.4 Å beyond the outermost plane of a face", "r²SCAN": {"guest_to_neighbours_A": {"W": [2.55, 2.55, 2.55, 2.55, 2.79, 2.97]}, "largest_move_of_the_host_A": 0.22, "guest_Bader_charge_e": -0.58, "change_in_work_function_eV": -0.01, "segregation_energy_eV": -2.94}, "change_in_work_of_separation_eV_per_guest": {"r²SCAN": -0.85, "PBEsol": -0.93, "RPBE": -0.85}, "at_this_coverage": {"r²SCAN": {"J_m2": -0.18, "percent_of_the_clean_work": -3.0}}, "agreement": "The methods agree on the sign. In r²SCAN, PBEsol and RPBE it lowers the work of separation of the boundary. They span 0.08 eV, or 9% of the largest."}, "with_the_guest_left_where_that_cut_finds_it": "the same form", "notes_on_the_results": {"doubts": ["The host's moves on the faces count from a stored cell, which moves by up to 0.3 Å with no guest."]}}, "structure": {"about": "The lowest form at the boundary, relaxed in r²SCAN, in Å, from the guest outwards. The boundary is normal to z.", "cell": [[4.753, 8.079, 0.0], [-4.753, 8.079, 0.0], [0.0, 0.0, 26.636]], "atoms": "Si 0.00 0.00 0.00; W 1.64 1.26 -1.35; W -1.64 1.26 -1.35; W -1.64 1.26 1.35; W 1.64 1.26 1.35; W 0.00 -0.65 -2.40; W 0.00 -0.65 2.40; W 1.66 -1.87 -0.01; W -1.66 -1.87 0.04; W 0.00 3.03 0.00; W 0.00 2.55 -3.03; W 0.00 2.54 3.04; W -3.18 -0.66 2.30; W 3.18 -0.66 -2.30; W -3.18 -0.66 -2.30; W 3.18 -0.65 2.30; W 0.00 -3.63 -1.65; W 0.00 -3.63 1.65; W -1.59 0.64 -4.26; W 1.59 0.64 -4.26; W -1.59 0.64 4.26; W 1.59 0.64 4.26; W 1.59 -2.46 -3.54; W -1.60 -2.46 -3.54; W -1.59 -2.46 3.55; W 1.60 -2.46 3.55; W 1.58 4.42 1.65; W -1.58 4.43 1.65; W -1.58 4.43 -1.65; W 1.58 4.43 -1.64; W 3.18 2.56 -3.03; W -3.19 2.56 -3.03; W -3.18 2.56 3.04; W 3.19 2.56 3.04; W -1.57 -5.03 0.00; W 1.57 -5.03 0.00; W 0.00 -1.22 -5.44; W 0.00 -1.22 5.45; W 0.00 6.27 0.00; W 1.58 3.78 -4.83; W -1.59 3.78 -4.83; W 1.58 3.78 4.83; W -1.58 3.78 4.83; W 0.00 1.91 -6.07; W 0.00 1.90 6.08; W 3.17 -1.22 -5.43; W -3.17 -1.22 -5.43; W -3.17 -1.22 5.43; W 3.17 -1.22 5.43; W 0.00 -4.30 -4.83; W 0.00 -4.30 4.84; W 0.00 5.62 -3.53; W 0.00 5.62 3.54; W 0.00 -6.86 1.29; W 0.00 -6.86 -1.29; W 3.17 1.91 -6.07; W -3.17 1.90 -6.07; W -3.17 1.90 6.07; W 3.17 1.90 6.07; W 1.58 0.04 -7.30; W -1.59 0.04 -7.30; W -1.58 0.03 7.30; W 1.59 0.03 7.30; W 1.58 -3.07 -6.68; W -1.59 -3.07 -6.68; W -1.58 -3.07 6.69; W 1.59 -3.07 6.69; W 0.00 5.01 -6.68; W 0.00 5.01 6.69; W 0.00 -7.44 -4.24; W 0.00 -7.44 4.24; W 1.58 3.15 -7.94; W -1.59 3.15 -7.94; W 1.58 3.15 7.95; W -1.59 3.15 7.95; W 0.00 -1.84 -8.54; W 0.00 -1.84 8.55; W 0.00 1.30 -9.12; W 0.00 1.30 9.12; W 3.17 -1.84 -8.54; W -3.17 -1.84 -8.54; W -3.17 -1.84 8.54; W 3.17 -1.84 8.54; W 0.00 -4.93 -7.94; W 0.00 -4.93 7.95; W 3.17 1.30 -9.12; W -3.17 1.30 -9.12; W 3.17 1.30 9.12; W -3.17 1.30 9.12; W -1.59 -0.60 -10.32; W 1.58 -0.60 -10.32; W -1.58 -0.60 10.33; W 1.58 -0.60 10.33; W 1.58 -3.69 -9.82; W -1.59 -3.69 -9.82; W -1.58 -3.69 9.83; W 1.59 -3.69 9.83; W 0.00 4.39 -9.82; W 0.00 4.39 9.83; W 0.00 -8.04 -7.29; W 0.00 -8.04 7.30; W 1.58 2.59 -11.08; W -1.59 2.59 -11.08; W 1.58 2.59 11.08; W -1.59 2.59 11.09; W 0.00 -2.50 -11.69; W 0.00 -2.50 11.69; W 0.00 0.72 -12.03; W 0.00 0.72 12.04; W 0.00 -5.48 -11.08; W 3.17 -2.50 -11.69; W -3.17 -2.50 -11.69; W 0.00 -5.49 11.08; W 3.17 -2.50 11.69; W -3.17 -2.50 11.69; W 3.17 0.72 -12.03; W -3.17 0.72 -12.03; W 3.17 0.72 12.04; W -3.17 0.72 12.04; W 0.00 7.48 -10.32; W 0.00 7.48 10.33; W 1.58 -1.11 -13.32; W -1.58 -1.11 -13.32; W 0.00 3.76 -13.32; W 1.58 -4.32 -13.32; W -1.59 -4.32 -13.32; W 0.00 6.97 -13.32"}, "run_times": ["relaxations with the learned potential PET-MAD, which propose the guest's sites, 3 runs (126 to 128 atoms): 152 to 262 s each on 16 vCPUs (AMD EPYC).", "r²SCAN relaxation, 16 runs (125 to 129 atoms): 111 to 2,031 s each on 8 vCPUs (AMD EPYC, AMD EPYC 9755, Intel Xeon, Intel Xeon 6975P-C).", "r²SCAN single point, with a search for lower electronic states, in the DFT code (128 atoms): 31 s on one H200.", "r²SCAN single point, with a search for lower electronic states, in the DFT code, 7 runs (126 to 128 atoms): 611 to 1,074 s each on 16 vCPUs (AMD EPYC 9755, Intel Xeon, Intel Xeon 6975P-C).", "PBEsol stresses of the perfect crystal, for its lattice, in the DFT code (1 atoms): 4 s on 16 vCPUs (AMD EPYC).", "PBEsol single point, with a search for lower electronic states, in the DFT code, 2 runs (126 to 128 atoms): 212 to 309 s each on 16 vCPUs (AMD EPYC, Intel Xeon).", "PBEsol single point, with a search for lower electronic states, in the DFT code (128 atoms): 14 s on one H200.", "RPBE stresses of the perfect crystal, for its lattice, in the DFT code (1 atoms): 5 s on 16 vCPUs (AMD EPYC).", "RPBE single point, with a search for lower electronic states, in the DFT code, 2 runs (126 to 128 atoms): 123 to 601 s each on 16 vCPUs (Intel Xeon).", "RPBE single point, with a search for lower electronic states, in the DFT code (128 atoms): 12 s on one H200.", "PBEsol single point, with a search for lower electronic states, in the DFT code, 3 runs (126 to 127 atoms): 33 to 42 s each on one H100.", "RPBE single point, with a search for lower electronic states, in the DFT code, 3 runs (126 to 127 atoms): 25 to 34 s each on one H100.", "r²SCAN single point, with a search for lower electronic states, in the DFT code, 2 runs (127 atoms): 62 to 63 s each on one H100."]}